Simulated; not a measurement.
{"property": "how strain changes a point defect's energies", "host": "α-Al2O3", "formula": "Al2O3", "defect": "Si on a site of Al paired with Si on a site of Al", "symbol": "Si_Al–Si_Al", "method": "Plane-wave PAW DFT, in a supercell of 190 sites with one k-point away from Γ, Gaussian smearing of 0.01 eV and no symmetry, at 0 K and without vibrations, dispersion or spin–orbit coupling. Each charge starts from its own lowest site, structure and spin, which a search of many sites, rebonded shapes and random moves had found in r²SCAN and HSE06, without strain and with an older build. HSE06 relaxed the atoms to 0.005 eV/Å without strain, and to 0.01 at each strain of the series. DD-r²SCAN and r²SCAN each moved the atoms again, without strain. Each method has its own lattice and elastic constants, and its cutoff's middle is 510 eV in HSE06, 570 eV in DD-r²SCAN and 570 eV in r²SCAN. DD-r²SCAN is a dielectric-dependent global hybrid on r²SCAN, whose 32.2% of exact exchange is the inverse of r²SCAN's optical permittivity. G₀W₀ gives only the slope of the host's gap, on r²SCAN's orbitals and lattice and among 4×4×4 k-points. Each relaxed cell was searched for lower electronic states. A strained one starts from the unstrained structure and magnetic order, so another form may come lower under strain. Dipoles come from the stress less the perfect supercell's, averaged over the defect's own symmetry. Charged formation energies have Kumagai and Oba's correction, with r²SCAN's static permittivity and its slope in the strain. Their dipoles take the band edge's own slope, in place of the program's estimated offset.", "known_error": "Against measurements, and as a share of their mean size, HSE06 missed the volumes of 12 dopants in Si, Ge, GaAs and diamond by 20% on average, the pressure shifts of 16 levels in Si, Ge, GaAs and InP by 19%, and the traceless dipoles of 6 defects in Si and diamond by 26%, with every clear sign right. Most of those levels' shifts are largely the band's own. No other host was checked, and so no oxide or nitride.", "definitions": "Strain and stress are positive in tension. The conventional cell's a lies along x and its b in the plane of x and y, and tensors are listed as xx, yy, zz, yz, xz and xy. The elastic dipole is minus the formation energy's slope in the strain, with the atoms' chemical potentials fixed. The relaxation volume is that energy's slope in the pressure, where 1 Å³ is 6.24 meV/GPa. It's the crystal's change of volume at a fixed number of sites. An atom's listed neighbours are only its nearest, and may leave out bonds that are over about a tenth longer. A charged defect's values depend on where its electrons go, and have the Fermi level tied to the valence band's top unless they name the conduction band. Where a strain splits either edge, dipoles and slopes take its mean, while the series takes the highest valence state and the lowest conduction one. Under biaxial strain the crystal is a film on the named plane with a free face, and under uniaxial stress a bar along the named direction with free sides, both by linear elasticity. Slopes are for the printed orientation under each equivalent plane or direction. The series takes at each sign the one that lowers the energy most, as if the defect could turn. Each charge is oriented and turned by itself, so the difference of two charges' printed slopes needn't be a level's. The values hold only for the printed form and its copies under the host's symmetry. Any form on an unlike site or along an unlike bond wasn't strained, though it can lie close in energy and have slopes of the other sign.", "notes": ["At the charge +2: In the search this pair lay above its separated parts at every Fermi level, so it isn't bound, and would last only while they can't move."], "host_crystal": {"space_group": "R-3c", "a_b_c_Å": {"HSE06": [4.753, 4.753, 12.98], "DD-r²SCAN": [4.719, 4.719, 12.89], "r²SCAN": [4.759, 4.759, 12.996]}, "volume_per_atom_Å3": {"HSE06": 8.46, "DD-r²SCAN": 8.29, "r²SCAN": 8.5}, "bulk_modulus_GPa": {"HSE06": 258, "DD-r²SCAN": 277, "r²SCAN": 255}, "elastic_constants_in_HSE06_GPa": {"C11": 500, "C12": 166, "C13": 121, "C14": 21, "C24": -21, "C33": 503, "C44": 150, "C56": 21, "C66": 167}, "band_gap_eV": {"HSE06": 8.17, "DD-r²SCAN": 10.51, "r²SCAN": 7.15}, "gap_under_pressure_meV_per_GPa": {"HSE06": 51.3, "DD-r²SCAN": 50.2, "r²SCAN": 49.6, "G₀W₀": 56.8}, "dipole_to_add_per_unit_charge_for_the_conduction_band_in_HSE06_eV": [17.6, 17.6, 5.3, 0.0, 0.0, 0.0]}, "states": [{"charge": 2, "net_spin_μB": 0, "structure_in_HSE06": {"point_group_within_0.1_Å": "1", "in_words": "One Si has 6 O at 1.75 to 1.86 Å, and lies on a site of Al, which in the perfect crystal has 6 neighbours at a mean 1.91 Å. One Si has 5 O at 1.73 to 1.85 Å and 1 O at 2.02 Å, and lies on a site of Al, which in the perfect crystal has 6 neighbours at a mean 1.91 Å.", "nearest_atoms_Å": ["Si -0.01 -1.39 -1.10", "Si 0.01 1.39 1.10", "O 0.69 2.75 1.92", "O 0.82 0.07 1.90", "O -1.55 1.26 1.88", "O 1.52 -1.45 -0.25", "O -0.86 -2.67 -0.25", "O -0.71 0.04 -0.23", "O 0.68 -2.60 -2.31", "O 1.38 1.36 -0.15", "O -0.72 2.54 -0.15", "O -1.42 -1.36 -2.30", "O 0.69 -0.16 -2.31"]}, "Bader_charges_and_volumes_in_HSE06": "Si +3.30 e and 2.6 Å³; Si +3.30 e and 2.7 Å³; the perfect host's Al +2.59 e and 3.1 Å³; the perfect host's O -1.72 e and 12.0 Å³", "elastic_dipole_eV": {"HSE06": [-13.0, -13.2, 4.3, 0.0, 0.3, -0.1], "DD-r²SCAN": [-13.9, -14.0, 3.9, 0.0, 0.3, -0.1], "r²SCAN": [-12.6, -12.6, 5.0, 0.0, 0.3, -0.1]}, "relaxation_volume_Å3": {"HSE06": -4.3, "DD-r²SCAN": -4.4, "r²SCAN": -4.0}, "relaxation_volume_with_the_Fermi_level_at_the_conduction_band_Å3": {"HSE06": 12.1, "DD-r²SCAN": 11.7, "r²SCAN": 11.9}, "slopes_of_the_formation_energy": {"meV_per_%_of_biaxial_strain": {"(0 0 1)": {"HSE06": 283, "DD-r²SCAN": 297, "r²SCAN": 275}}, "meV_per_%_of_strain_under_uniaxial_stress": {"[1 0 0], [0 1 0]": {"HSE06": 98, "DD-r²SCAN": 104, "r²SCAN": 96}, "[1 1 0]": {"HSE06": 101, "DD-r²SCAN": 107, "r²SCAN": 99}}}}, {"charge": -2, "net_spin_μB": 0, "structure_in_HSE06": {"point_group_within_0.1_Å": "3", "in_words": "One Si lies between the sites, with 3 O at 1.89 Å, 1 Si at 2.17 Å and 1 Al at 2.45 Å. One Si lies between the sites, with 3 O at 1.63 Å and 1 Si at 2.17 Å. A site of Al, which in the perfect crystal has 6 neighbours at a mean 1.91 Å, is empty, with 6 O at 2.09 to 2.13 Å from its middle. A site of Al, which in the perfect crystal has 6 neighbours at a mean 1.91 Å, is empty, with 6 O at 2.00 to 2.03 Å from its middle.", "nearest_atoms_Å": ["Si 0.00 0.00 1.77", "Si 0.00 0.00 -0.40", "O 0.86 -1.33 -0.79", "O 0.73 1.41 -0.79", "O -1.58 -0.07 -0.79", "O -1.03 -1.56 1.56", "O 1.87 -0.12 1.56", "O -0.84 1.68 1.56", "O -1.04 1.48 -2.92", "O 1.80 0.16 -2.92", "O -0.77 -1.64 -2.92", "Al 0.00 0.00 4.22"]}, "elastic_dipole_eV": {"HSE06": [42.5, 42.5, 20.2, 0.0, 0.0, 0.0], "DD-r²SCAN": [44.4, 44.4, 20.9, 0.0, 0.0, 0.0], "r²SCAN": [42.1, 42.1, 19.6, 0.0, 0.0, 0.0]}, "relaxation_volume_Å3": {"HSE06": 21.5, "DD-r²SCAN": 20.9, "r²SCAN": 21.4}, "relaxation_volume_with_the_Fermi_level_at_the_conduction_band_Å3": {"HSE06": 5.1, "DD-r²SCAN": 4.8, "r²SCAN": 5.5}, "slopes_of_the_formation_energy": {"meV_per_%_of_biaxial_strain": {"(0 0 1)": {"HSE06": -752, "DD-r²SCAN": -787, "r²SCAN": -749}}, "meV_per_%_of_strain_under_uniaxial_stress": {"[1 0 0], [0 1 0], [1 1 0]": {"HSE06": -264, "DD-r²SCAN": -278, "r²SCAN": -264}}}}], "levels": [{"transition": "(+2/-2)", "above_the_valence_band_eV": {"HSE06": 6.45, "DD-r²SCAN": 7.78, "r²SCAN": 5.64}, "growth_of_its_distance_from_the_valence_band_meV_per_GPa": {"HSE06": 40, "DD-r²SCAN": 39, "r²SCAN": 40}, "growth_of_its_distance_from_the_conduction_band_meV_per_GPa": {"HSE06": 11, "DD-r²SCAN": 11, "r²SCAN": 10}}], "agreement_of_the_methods": "Each of the defect's volumes and slopes has 3 methods. Of the 11 that aren't close to zero, they agree on every sign, and their range is a median 7% of the largest size. They agree on the order of the charges' volumes.", "series_in_HSE06": {"hydrostatic_pressure": {"volume_change_%": [-1.5, 0.0, 1.5], "pressure_GPa": [3.99, 0.0, -3.74], "band_gap_eV": [8.369, 8.17, 7.973], "charge_+2": {"change_in_formation_energy_meV": [-102, 0, 99], "the_same_at_the_conduction_band_meV": [296, 0, -295], "mean_distance_from_Si_to_its_6_nearest_O_Å": [1.807, 1.814, 1.821], "mean_distance_from_Si_to_its_5_nearest_O_Å": [1.779, 1.784, 1.79]}, "charge_-2": {"change_in_formation_energy_meV": [516, 0, -517], "mean_distance_from_Si_to_its_3_nearest_O_Å": [1.753, 1.76, 1.766]}, "(+2/-2)_above_the_valence_band_eV": [6.608, 6.453, 6.299]}, "biaxial_strain_on_(0 0 1)": {"strain_%": [-2.0, -1.0, 0.0, 1.0, 2.0], "stress_GPa": [-13.01, -6.29, 0.0, 5.88, 11.37], "volume_change_per_unit_strain": 1.52, "band_gap_eV": [8.594, 8.408, 8.17, 7.843, 7.519], "rise_of_the_valence_top_beyond_its_mean_slope_meV": [222, 88, 0, -2, -6], "charge_+2": {"change_in_formation_energy_meV": [-122, -107, 0, 277, 546], "the_same_at_the_conduction_band_meV": [726, 369, 0, -377, -756], "mean_distance_from_Si_to_its_6_nearest_O_Å": [1.799, 1.807, 1.814, 1.821, 1.829], "mean_distance_from_Si_to_its_5_nearest_O_Å": [1.771, 1.778, 1.784, 1.791, 1.797]}, "charge_-2": {"change_in_formation_energy_meV": [1028, 566, 0, -748, -1497], "mean_distance_from_Si_to_its_3_nearest_O_Å": [1.736, 1.748, 1.76, 1.772, 1.782]}, "(+2/-2)_above_the_valence_band_eV": [6.741, 6.622, 6.453, 6.197, 5.943]}, "uniaxial_stress_along_[1 0 0]_unless_another_is_named": {"strain_%": [-1.0, 0.0, 1.0], "stress_GPa": [-4.3, 0.0, 4.23], "volume_change_per_unit_strain": 0.53, "band_gap_eV": [8.242, 8.17, 8.053], "rise_of_the_valence_top_beyond_its_mean_slope_meV": [40, 0, 0], "charge_+2": {"direction": ["[1 1 0]", null, "[1 0 0]"], "change_in_formation_energy_meV": [-22, 0, 96], "the_same_at_the_conduction_band_meV": [122, 0, -138], "mean_distance_from_Si_to_its_6_nearest_O_Å": [1.811, 1.814, 1.817], "mean_distance_from_Si_to_its_5_nearest_O_Å": [1.784, 1.784, 1.789]}, "charge_-2": {"change_in_formation_energy_meV": [175, 0, -267], "mean_distance_from_Si_to_its_3_nearest_O_Å": [1.755, 1.76, 1.764]}, "(+2/-2)_above_the_valence_band_eV": [6.503, 6.453, 6.362]}}, "run_times": ["HSE06 relaxation and search for lower states of the perfect supercell, in the DFT code (190 atoms): 35 s on one H200.", "HSE06 relaxation and search for lower states, in the DFT code, 2 runs (190 atoms): 25 to 36 s each on one H100.", "HSE06 relaxations and searches for lower states under strain of the perfect supercell, in the DFT code (190 atoms): 43 s on one H100.", "HSE06 relaxations and searches for lower states under strain of the perfect supercell, in the DFT code, 3 runs (190 atoms): 38 to 74 s each on one H200.", "HSE06 relaxations and searches for lower states under strain, in the DFT code, 2 runs (190 atoms): 141 to 149 s each on one H100.", "DD-r²SCAN relaxation and search for lower states of the perfect supercell, in the DFT code (190 atoms): 36 s on one H200.", "DD-r²SCAN relaxation and search for lower states, in the DFT code, 2 runs (190 atoms): 33 to 37 s each on one H100.", "r²SCAN relaxation and search for lower states of the perfect supercell, in the DFT code (190 atoms): 118 s on 8 vCPUs (AMD EPYC).", "r²SCAN relaxation and search for lower states, in the DFT code, 2 runs (190 atoms): 140 to 168 s each on 8 vCPUs (AMD EPYC 9755)."]}